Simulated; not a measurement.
{"formula": "Y5Ga2As", "space_group": "I4/mcm", "property": "magnetic ground state among collinear orders", "method": {"name": "r²SCAN", "program": "dft", "known_error": "On metals with no moment on V to Ni or in an f shell in our tests, it told rightly whether a magnet has a net moment or is an antiferromagnet in 4 of 7, gave moments to 7 of 18 that have no magnetic order, and made weak magnets' moments several times too large. Its competing phases and elements may have used any of our builds. Put on one zero, their energies agreed within 0.13 meV per atom in nine of ten, but about one magnetic run in fifty ended in another state."}, "notes": ["The moments are spins alone, and a site's is that within a sphere whose radius is about 0.4 of its atom's shortest bond.", "A label such as Y1 counts that element's sites, in the structure's order.", "The polarisation is averaged over about 0.1 eV."], "caution": "Some of these results are doubtful; see the notes after them.", "structure": {"cell": {"a": 8.015, "c": 12.507}, "sites": [["Y", "4c", 0, 0, 0], ["Y", "16l", 0.1577, 0.6577, 0.1459], ["Ga", "8h", 0.3569, 0.8569, 0], ["As", "4a", 0, 0, 0.25]], "relaxed_in": "r²SCAN", "starting_structure": "a guess, made by putting other elements into a known structure and scaling its cell"}, "values": {"magnetic_order": "ferromagnetic", "kind_of_order_is_decided_in_this_method": false, "net_moment_μB_per_formula_unit": 0.28, "magnetisation_T": 0.016, "site_moments_μB": {"Y1": 0.04}, "spin_polarisation_at_fermi_level_percent": 3, "list_of_orders": [{"order": "parallel spins", "energy_meV_per_magnetic_atom": -5.9}, {"order": "no moments", "energy_meV_per_magnetic_atom": 0}]}, "ground_state": {"method": "r²SCAN", "program": "dft", "energy_above_hull_meV_per_atom": 85}, "notes_on_the_results": {"notes": ["By their coarse meshes of k-points, the list's energies can be several meV off.", "The magnetic order is undecided, since the lowest states are too close to rank with confidence. The values are for one of them. DFT often gives a metal weak moments that the real one lacks, so this one's may not be real.", "This is the lowest state found from eight collinear starts. The list's distances and energies, per magnetic atom, are from rougher runs with fewer k-points, on the structure relaxed from parallel spins. With the full k-points, and relaxed only where that promised a gain, the best other state lies 1.8 meV per magnetic atom higher. Most of the moment lies outside the spheres of the atoms that count as magnetic, so these energies aren't couplings between those atoms' spins. The atoms that count as magnetic here are 1/5 of the Y."]}}